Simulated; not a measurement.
{"material": "I4/mcm W₅Si₃(110) on Fd-3m Si(111)", "family": "metals on semiconductors and insulators", "design": {"substrate": "Si", "film": "W5Si3", "fit": 1}, "method": "One abrupt interface between two stoichiometric slabs in vacuum, at 0 K, with the film strained to the substrate. Indices are on the axes of each space group's standard setting. Each crystal was relaxed beforehand in r²SCAN+rVV10 in VASP. The learned potential PET-MAD ranked its faces and endings, and with D3 chose the arrangement, and but for magnetic metals and some other magnets set the film's thinning and inner displacements and each slab's far face, which DFT holds as they are. r²SCAN+rVV10 in our DFT code (PAW, 480 eV, dipole correction) relaxed up to 6 Å on each side of the interface, and the same atoms of each slab alone, for up to three pairs of endings. The values are those of the pair with the highest work of separation less the cost of its two cuts, which is the potential's less what the bare slabs gain in DFT. Band edges are those of the unstrained bulk crystals in HSE06, plus any spin–orbit shift from r²SCAN in VASP, lined up by the atoms' potentials in each slab's middle, and followed to the interface along any field there.", "check_against_measurements": {"summary": "The barriers were compared with published measurements on 249 pairs, whatever face was measured and with a pair's two barriers related by its measured gap, and were 0.45 eV off for electrons and 0.53 for holes (root mean square), with the largest misses on wide gaps. Their differences between two substrates under one metal beat predicting none, though for electrons only narrowly without the gaps of over 5 eV, but those between two metals on one substrate didn't: they were 0.44 eV off against 0.38, though 70% of those measured at 0.2 eV or more had the right sign. The works were compared with those of 62 pairs, mostly from liquid drops on ceramics or glass and then raised by 28% (the median by which the solid metals' calculated surface energies exceed their liquids' measured surface tensions), and were 0.76 J/m² too high on average, most of all on nitrides, SiC and diamond, and their differences were worse than predicting none (1.04 against 0.54 J/m²). The dipole is unchecked. Where two metals' barriers were calculated to differ by 0.65 eV or more, the measured difference was typically a third of that, so a ranking of metals is the calculation's, and may not hold in real contacts. The 25 electron barriers that were calculated at 0.6 eV or less, with 1.5 eV or more for holes, were 0.5 eV too low on average. About a fifth of the library was added after this comparison: most of its magnets, ordered alloys and semimetals, every crystal of over 24 atoms, and those with Pr, Nd or a noble gas. Eleven electron barriers with those metals, seven of them Cr's, were then 0.77 eV off, or 0.43 without Cr on BN, which was 2.2 eV too low. Three more were stopped unfinished.", "properties": {"electron barrier": {"bar": "missed, with an error in a change of substrate of 0.63 eV, against a bar of 0.40 and 1.31 for predicting no change", "least_change_taken_as_resolved": "0.65 eV"}, "hole barrier": {"bar": "missed, with an error in a change of substrate of 0.80 eV, against a bar of 0.40 and 1.71 for predicting no change", "least_change_taken_as_resolved": "0.8 eV"}}, "failed": {"a barrier's change between two metals on one substrate": "an error of 0.44 eV, against a bar of 0.40 and 0.38 for predicting no change", "work of separation": "an error in a change of 1.04 J/m², against a bar of 0.45 and 0.54 for predicting no change"}}, "warnings": ["Nothing tests how far the two crystals would react in time, or whether this interface could be grown. Other faces, endings or oxygen contents can give very different values."], "caution": "Some of these results are doubtful; see the notes after them.", "substrate": {"formula": "Si", "space_group": "Fd-3m", "lattice_lengths_A": [5.431, 5.431, 5.431], "face": "(111)", "cells_in_the_ending": 1, "outer_planes_before_relaxing": "Si, Si at 0.8 Å", "hse06_gap_eV": 1.12, "r2scan_rvv10_gap_without_spin_orbit_coupling_eV": 0.72, "spin_orbit_coupling_included": false}, "film": {"formula": "W5Si3", "space_group": "I4/mcm", "lattice_lengths_A": [9.595, 9.595, 4.925], "face": "(110)", "cells_in_the_ending": 1, "outer_planes_before_relaxing": "W₂Si, W₂ at 1.0 Å, W₂Si₂ at 2.4 Å", "on_the_relaxed_bare_face": "each element's outermost atom lies at a depth of 0.0 Å for Si and 0.3 Å for W", "note": "The lattice lengths are the unstrained crystal's, and the bare levels the strained film's.", "bare_work_function_eV": 4.7}, "fit": "3 cells of W₅Si₃(110) on 8 of Si(111), with [1-1-3] along [2-31], in 102.2 Å² and 232 atoms; the film is strained by +4.0% and −2.0% in the plane and −0.4% along its normal", "values": {"electron_barrier_eV": 0.45, "hole_barrier_eV": 0.67, "shortest_distance_across_A": 2.31}, "standard_errors": {}, "definitions": {"electron_barrier_eV": "The substrate's conduction edge less the Fermi level.", "hole_barrier_eV": "The Fermi level less the substrate's valence edge.", "shortest_distance_across_A": "The shortest distance between an atom of the substrate and one of the film."}, "search": ["the learned potential PET-MAD, with D3's dispersion, relaxed 30 placings of 3 pairs of endings, and has a work of separation of 3.45 J/m² for this one", "Si ends, before relaxing and in one cell of its face, in Si, Si at 0.8 Å", "W₅Si₃ ends, before relaxing and in one cell of its face, in W₂Si, W₂ at 1.0 Å, W₂Si₂ at 2.4 Å", "the far face of Si, away from the interface, is capped with hydrogen, which the count of atoms includes"], "bonding": "shortest distance across 2.31 Å (Si–Si, the film's atom first); contacts within 1.17 times their covalent radii and 0.7 Å of both atoms' shortest: Si–Si 2.0 per nm² at 2.31–2.36 Å, W–Si 24.5 per nm² at 2.50–3.07 Å", "structure": {"cell_A": [[-1.92, 9.977, 0.0], [-9.601, -3.326, 0.0], [0.0, 0.0, 51.84]], "symbols": "Si Si Si Si Si Si Si Si Si Si Si Si Si Si Si Si H Si Si Si Si Si Si Si Si Si Si Si Si Si Si Si Si H Si Si Si Si Si Si Si Si Si Si Si Si Si Si Si Si H Si Si Si Si Si Si Si Si Si Si Si Si Si Si Si Si H Si Si Si Si Si Si Si Si Si Si Si Si Si Si Si Si H Si Si Si Si Si Si Si Si Si Si Si Si Si Si Si Si H Si Si Si Si Si Si Si Si Si Si Si Si Si Si Si Si H Si Si Si Si Si Si Si Si Si Si Si Si Si Si Si Si H Si Si W W Si W W W W Si Si W W Si W W Si Si W W Si W W W W Si Si W W Si W W Si Si W W Si W W W W Si Si W W Si W W Si Si W W Si W W W W Si Si W W Si W W Si Si W W Si W W W W Si Si W W Si W W Si Si W W Si W W W W Si Si W W Si W W", "substrate_atoms": 136, "positions_from_the_learned_potential_A": [[-7.67, 0.0, 8.23], [-5.75, 1.11, 8.99], [-5.75, 1.11, 11.34], [-7.67, 2.22, 12.12], [-7.68, 2.22, 14.46], [-7.68, -0.0, 15.25], [-7.68, -0.0, 17.6], [-5.76, 1.11, 18.38], [-5.76, 1.11, 20.74], [-7.68, 2.22, 21.52], [-7.68, 2.22, 23.87], [-7.68, -0.0, 24.66], [-7.7, 0.05, 26.99], [-5.8, 1.15, 27.82], [-5.84, 0.97, 30.18], [-7.61, 2.26, 31.32], [-7.67, 0.01, 6.74], [-9.59, 3.33, 8.23], [-7.67, 4.44, 8.99], [-7.67, 4.44, 11.34], [-9.59, 5.55, 12.12], [-9.6, 5.54, 14.46], [-9.6, 3.33, 15.25], [-9.6, 3.33, 17.6], [-7.68, 4.43, 18.38], [-7.68, 4.43, 20.74], [-9.6, 5.54, 21.52], [-9.6, 5.54, 23.87], [-9.6, 3.33, 24.66], [-9.6, 3.38, 27.06], [-7.65, 4.47, 27.86], [-7.44, 4.41, 30.25], [-9.41, 5.65, 30.65], [-9.59, 3.33, 6.74], [-3.83, 0.0, 8.23], [-1.91, 1.11, 8.99], [-1.91, 1.11, 11.34], [-3.83, 2.22, 12.12], [-3.84, 2.22, 14.46], [-3.84, -0.0, 15.25], [-3.84, -0.0, 17.6], [-1.92, 1.11, 18.38], [-1.92, 1.11, 20.74], [-3.84, 2.22, 21.52], [-3.84, 2.22, 23.87], [-3.84, -0.0, 24.66], [-3.88, -0.0, 27.04], [-1.95, 1.05, 27.86], [-1.77, 0.96, 30.23], [-3.8, 2.12, 30.65], [-3.83, 0.01, 6.74], [-5.75, 3.33, 8.23], [-3.83, 4.44, 8.99], [-3.83, 4.44, 11.34], [-5.75, 5.55, 12.12], [-5.76, 5.54, 14.46], [-5.76, 3.33, 15.25], [-5.76, 3.33, 17.6], [-3.84, 4.43, 18.38], [-3.84, 4.43, 20.74], [-5.76, 5.54, 21.52], [-5.76, 5.54, 23.87], [-5.76, 3.33, 24.66], [-5.8, 3.33, 26.98], [-3.84, 4.41, 27.59], [-3.76, 4.31, 29.87], [-5.39, 5.46, 31.08], [-5.75, 3.33, 6.74], [-7.67, 6.66, 8.23], [-5.75, 7.76, 8.99], [-5.75, 7.76, 11.34], [-5.75, -1.11, 12.12], [-5.76, -1.11, 14.46], [-7.68, 6.65, 15.25], [-7.68, 6.65, 17.6], [-5.76, 7.76, 18.38], [-5.76, 7.76, 20.74], [-5.76, -1.11, 21.52], [-5.76, -1.11, 23.87], [-7.68, 6.65, 24.66], [-7.7, 6.66, 27.02], [-5.75, 7.73, 27.76], [-5.64, 7.6, 30.09], [-5.78, -1.37, 30.6], [-7.67, 6.66, 6.74], [-9.59, -3.32, 8.23], [-7.67, -2.21, 8.99], [-7.67, -2.21, 11.34], [-9.59, -1.11, 12.12], [-9.6, -1.11, 14.46], [-11.52, 6.65, 15.25], [-11.52, 6.65, 17.6], [-7.68, -2.22, 18.38], [-7.68, -2.22, 20.74], [-9.6, -1.11, 21.52], [-9.6, -1.11, 23.87], [0.0, 0.0, 24.66], [-0.06, -0.02, 26.99], [-7.76, -2.18, 27.67], [-7.85, -2.16, 29.98], [-9.62, -1.04, 31.17], [-9.59, -3.32, 6.74], [-1.91, 3.33, 8.23], [-9.59, 1.11, 8.99], [-9.59, 1.11, 11.34], [-1.91, 5.55, 12.12], [-1.92, 5.54, 14.46], [-1.92, 3.33, 15.25], [-1.92, 3.33, 17.6], [-9.6, 1.11, 18.38], [-9.6, 1.11, 20.74], [-1.92, 5.54, 21.52], [-1.92, 5.54, 23.87], [-1.92, 3.33, 24.66], [-1.88, 3.28, 27.03], [-9.58, 1.16, 27.8], [-9.37, 1.07, 30.14], [-1.86, 5.45, 30.59], [-1.91, 3.33, 6.74], [-3.83, 6.66, 8.23], [-1.91, 7.76, 8.99], [-1.91, 7.76, 11.34], [-3.83, 8.87, 12.12], [-3.84, 8.87, 14.46], [-3.84, 6.65, 15.25], [-3.84, 6.65, 17.6], [-1.92, 7.76, 18.38], [-1.92, 7.76, 20.74], [-3.84, 8.87, 21.52], [-3.84, 8.87, 23.87], [-3.84, 6.65, 24.66], [-3.84, 6.65, 26.97], [-1.96, 7.77, 27.83], [-1.87, 7.8, 30.21], [-3.88, 8.66, 31.36], [-3.83, 6.66, 6.74], [-5.03, 6.43, 45.1], [-6.31, 4.22, 45.1], [-11.01, 5.45, 44.0], [-8.66, 4.09, 44.01], [-8.56, 6.98, 44.04], [-6.56, 5.84, 43.07], [-8.63, -1.84, 43.06], [-10.47, 3.66, 41.65], [-9.19, 5.88, 41.65], [-2.18, 9.21, 41.69], [-7.89, 3.65, 41.69], [-8.67, -1.81, 40.32], [-6.52, 5.82, 40.32], [-8.55, 6.99, 39.43], [-8.67, 4.1, 39.31], [-10.99, 5.44, 39.31], [-6.31, 4.22, 38.31], [-5.03, 6.44, 38.3], [-7.79, -2.32, 37.3], [-7.39, 6.32, 37.29], [-9.81, 4.81, 37.21], [-7.81, 3.59, 36.3], [-2.25, 9.28, 36.28], [-9.18, 5.86, 34.92], [-10.49, 3.65, 35.02], [-8.56, -1.89, 34.91], [-6.59, 5.9, 34.91], [-2.28, 9.35, 33.62], [-7.78, 3.56, 33.56], [-9.95, 4.61, 32.72], [-7.43, 6.03, 32.58], [-7.72, -2.3, 32.57], [-0.55, 0.89, 45.1], [-3.75, 8.65, 45.1], [-6.53, -0.1, 44.0], [-6.1, 8.53, 44.01], [-4.08, 1.44, 44.04], [-2.08, 0.3, 43.07], [-6.07, 2.6, 43.06], [-5.99, -1.88, 41.65], [-4.71, 0.34, 41.65], [-7.3, 0.34, 41.69], [-5.33, 8.08, 41.69], [-6.11, 2.62, 40.32], [-2.04, 0.27, 40.32], [-4.07, 1.45, 39.43], [-4.19, -1.44, 39.31], [-6.51, -0.1, 39.31], [-3.75, 8.65, 38.31], [-0.55, 0.89, 38.3], [-5.23, 2.12, 37.32], [-2.9, 0.79, 37.33], [-5.39, -0.85, 37.2], [-5.23, 8.05, 36.28], [-7.39, 0.39, 36.27], [-4.74, 0.37, 35.03], [-5.97, -1.88, 34.87], [-5.96, 2.66, 34.97], [-2.18, 0.32, 34.98], [-7.45, 0.37, 33.6], [-5.19, 8.05, 33.6], [-5.26, -0.62, 32.72], [-2.86, 0.79, 32.67], [-5.32, 2.02, 32.68], [-7.59, 2.0, 45.1], [-8.87, -0.22, 45.1], [-3.97, 4.34, 44.0], [-1.62, 2.98, 44.01], [-1.52, 5.87, 44.04], [-9.12, 1.4, 43.07], [-3.51, 7.03, 43.06], [-3.43, 2.55, 41.65], [-2.15, 4.77, 41.65], [-4.74, 4.78, 41.69], [-0.85, 2.54, 41.69], [-3.54, 7.06, 40.32], [-9.08, 1.38, 40.32], [-1.51, 5.88, 39.43], [-1.63, 2.99, 39.31], [-3.95, 4.33, 39.31], [-8.87, -0.22, 38.31], [-7.59, 2.0, 38.3], [-2.68, 6.55, 37.32], [-9.96, 1.87, 37.33], [-2.79, 3.67, 37.2], [-0.74, 2.49, 36.3], [-4.84, 4.85, 36.3], [-2.16, 4.75, 34.94], [-3.42, 2.57, 34.95], [-3.47, 6.94, 34.97], [-9.19, 1.46, 34.97], [-4.81, 4.88, 33.54], [-0.77, 2.48, 33.56], [-2.83, 3.66, 32.62], [-9.93, 1.78, 32.64], [-2.67, 6.65, 32.66]], "relaxed_positions_A": [[-7.67, 0.0, 8.23], [-5.75, 1.11, 8.99], [-5.75, 1.11, 11.34], [-7.67, 2.22, 12.12], [-7.68, 2.22, 14.46], [-7.68, 0.0, 15.25], [-7.68, 0.0, 17.6], [-5.76, 1.11, 18.38], [-5.76, 1.11, 20.74], [-7.68, 2.22, 21.52], [-7.68, 2.22, 23.87], [-7.68, 0.0, 24.66], [-7.69, 0.05, 26.99], [-5.8, 1.15, 27.83], [-5.85, 0.97, 30.2], [-7.6, 2.3, 31.33], [-7.67, 0.01, 6.74], [-9.59, 3.33, 8.23], [-7.67, 4.44, 8.99], [-7.67, 4.44, 11.34], [-9.59, 5.55, 12.12], [-9.6, 5.54, 14.46], [-9.6, 3.33, 15.25], [-9.6, 3.33, 17.6], [-7.68, 4.43, 18.38], [-7.68, 4.43, 20.74], [-9.6, 5.54, 21.52], [-9.6, 5.54, 23.87], [-9.6, 3.33, 24.66], [-9.61, 3.37, 27.04], [-7.66, 4.46, 27.82], [-7.47, 4.41, 30.18], [-9.41, 5.65, 30.69], [-9.59, 3.33, 6.74], [-3.83, 0.0, 8.23], [-1.91, 1.11, 8.99], [-1.91, 1.11, 11.34], [-3.83, 2.22, 12.12], [-3.84, 2.22, 14.46], [-3.84, 0.0, 15.25], [-3.84, 0.0, 17.6], [-1.92, 1.11, 18.38], [-1.92, 1.11, 20.74], [-3.84, 2.22, 21.52], [-3.84, 2.22, 23.87], [-3.84, 0.0, 24.66], [-3.88, 0.01, 27.03], [-1.95, 1.06, 27.87], [-1.77, 0.92, 30.26], [-3.81, 2.1, 30.75], [-3.83, 0.01, 6.74], [-5.75, 3.33, 8.23], [-3.83, 4.44, 8.99], [-3.83, 4.44, 11.34], [-5.75, 5.55, 12.12], [-5.76, 5.54, 14.46], [-5.76, 3.33, 15.25], [-5.76, 3.33, 17.6], [-3.84, 4.43, 18.38], [-3.84, 4.43, 20.74], [-5.76, 5.54, 21.52], [-5.76, 5.54, 23.87], [-5.76, 3.33, 24.66], [-5.78, 3.34, 26.98], [-3.84, 4.42, 27.68], [-3.72, 4.32, 29.99], [-5.48, 5.44, 31.08], [-5.75, 3.33, 6.74], [-7.67, 6.66, 8.23], [-5.75, 7.76, 8.99], [-5.75, 7.76, 11.34], [-5.75, -1.11, 12.12], [-5.76, -1.11, 14.46], [-7.68, 6.65, 15.25], [-7.68, 6.65, 17.6], [-5.76, 7.76, 18.38], [-5.76, 7.76, 20.74], [-5.76, -1.11, 21.52], [-5.76, -1.11, 23.87], [-7.68, 6.65, 24.66], [-7.7, 6.67, 27.02], [-5.75, 7.74, 27.74], [-5.64, 7.59, 30.07], [-5.78, -1.37, 30.62], [-7.67, 6.66, 6.74], [-9.59, -3.32, 8.23], [-7.67, -2.21, 8.99], [-7.67, -2.21, 11.34], [-9.59, -1.11, 12.12], [-9.6, -1.11, 14.46], [-11.52, 6.65, 15.25], [-11.52, 6.65, 17.6], [-7.68, -2.22, 18.38], [-7.68, -2.22, 20.74], [-9.6, -1.11, 21.52], [-9.6, -1.11, 23.87], [0.0, 0.0, 24.66], [-0.06, -0.01, 26.99], [-7.75, -2.18, 27.7], [-7.87, -2.15, 30.02], [-9.63, -1.06, 31.24], [-9.59, -3.32, 6.74], [-1.91, 3.33, 8.23], [-9.59, 1.11, 8.99], [-9.59, 1.11, 11.34], [-1.91, 5.55, 12.12], [-1.92, 5.54, 14.46], [-1.92, 3.33, 15.25], [-1.92, 3.33, 17.6], [-9.6, 1.11, 18.38], [-9.6, 1.11, 20.74], [-1.92, 5.54, 21.52], [-1.92, 5.54, 23.87], [-1.92, 3.33, 24.66], [-1.89, 3.3, 27.05], [-9.59, 1.15, 27.83], [-9.37, 1.06, 30.19], [-1.83, 5.52, 30.68], [-1.91, 3.33, 6.74], [-3.83, 6.66, 8.23], [-1.91, 7.76, 8.99], [-1.91, 7.76, 11.34], [-3.83, 8.87, 12.12], [-3.84, 8.87, 14.46], [-3.84, 6.65, 15.25], [-3.84, 6.65, 17.6], [-1.92, 7.76, 18.38], [-1.92, 7.76, 20.74], [-3.84, 8.87, 21.52], [-3.84, 8.87, 23.87], [-3.84, 6.65, 24.66], [-3.84, 6.65, 26.97], [-1.96, 7.78, 27.81], [-1.86, 7.83, 30.19], [-3.89, 8.66, 31.36], [-3.83, 6.66, 6.74], [-5.0, 6.42, 45.2], [-6.28, 4.2, 45.19], [-10.98, 5.43, 44.1], [-8.63, 4.08, 44.1], [-8.53, 6.96, 44.13], [-6.53, 5.82, 43.17], [-8.6, -1.85, 43.16], [-10.44, 3.65, 41.74], [-9.17, 5.86, 41.74], [-2.15, 9.2, 41.78], [-7.86, 3.64, 41.78], [-8.64, -1.83, 40.41], [-6.49, 5.8, 40.41], [-8.52, 6.97, 39.52], [-8.64, 4.09, 39.4], [-10.96, 5.43, 39.4], [-6.28, 4.21, 38.4], [-5.0, 6.42, 38.4], [-7.77, -2.32, 37.35], [-7.36, 6.29, 37.37], [-9.78, 4.79, 37.3], [-7.8, 3.57, 36.39], [-2.2, 9.26, 36.37], [-9.12, 5.83, 35.0], [-10.48, 3.66, 35.08], [-8.54, -1.91, 34.95], [-6.49, 5.95, 35.03], [-2.23, 9.37, 33.69], [-7.74, 3.51, 33.61], [-9.89, 4.66, 32.78], [-7.37, 6.09, 32.75], [-7.66, -2.34, 32.62], [-0.52, 0.87, 45.2], [-3.72, 8.64, 45.19], [-6.5, -0.11, 44.1], [-6.07, 8.51, 44.1], [-4.05, 1.42, 44.13], [-2.05, 0.28, 43.17], [-6.04, 2.58, 43.16], [-5.96, -1.89, 41.74], [-4.68, 0.32, 41.74], [-7.27, 0.33, 41.78], [-5.3, 8.07, 41.78], [-6.08, 2.61, 40.41], [-2.01, 0.26, 40.41], [-4.04, 1.43, 39.52], [-4.16, -1.46, 39.4], [-6.48, -0.11, 39.4], [-3.72, 8.64, 38.4], [-0.52, 0.88, 38.4], [-5.22, 2.1, 37.39], [-2.86, 0.79, 37.41], [-5.36, -0.84, 37.29], [-5.22, 8.05, 36.39], [-7.35, 0.36, 36.36], [-4.73, 0.35, 35.08], [-5.95, -1.89, 34.98], [-5.91, 2.72, 35.05], [-2.17, 0.23, 35.08], [-7.45, 0.35, 33.67], [-5.12, 8.05, 33.63], [-5.26, -0.71, 32.76], [-2.82, 0.76, 32.78], [-5.34, 1.94, 32.79], [-7.56, 1.98, 45.2], [-8.84, -0.23, 45.19], [-3.94, 4.33, 44.1], [-1.59, 2.97, 44.1], [-1.49, 5.86, 44.13], [-9.09, 1.39, 43.17], [-3.48, 7.02, 43.16], [-3.4, 2.54, 41.74], [-2.12, 4.76, 41.74], [-4.71, 4.76, 41.78], [-0.82, 2.53, 41.78], [-3.52, 7.04, 40.41], [-9.05, 1.37, 40.41], [-1.48, 5.87, 39.52], [-1.6, 2.98, 39.4], [-3.92, 4.32, 39.4], [-8.84, -0.23, 38.4], [-7.56, 1.99, 38.4], [-2.65, 6.56, 37.39], [-9.93, 1.85, 37.41], [-2.75, 3.64, 37.29], [-0.71, 2.48, 36.38], [-4.78, 4.8, 36.4], [-2.12, 4.74, 35.03], [-3.37, 2.53, 35.03], [-3.52, 6.85, 35.06], [-9.14, 1.49, 35.07], [-4.84, 4.83, 33.56], [-0.76, 2.49, 33.61], [-2.83, 3.68, 32.71], [-9.86, 1.81, 32.74], [-2.58, 6.7, 32.81]], "largest_force_eV_per_A": 0.074}, "notes_on_the_results": {"warnings": ["Alone, the slab of Si has states deep in its gap, as a face that isn't fully reconstructed does. Its bare levels, the dipole and the work may therefore be far from a real surface's, and so may the line-up where the crystals hardly bond."]}, "run_times": ["structure search with the learned potential PET-MAD and D3 (232 atoms): 636 s on 16 vCPUs (AMD EPYC).", "r²SCAN+rVV10 potentials and edges of a bulk crystal in our DFT code (2 atoms): 5 s on 16 vCPUs (Intel Xeon).", "HSE06 band edges of a bulk crystal in our DFT code (2 atoms): 6 s on 16 vCPUs (Intel Xeon).", "r²SCAN+rVV10 relaxation of a slab in our DFT code, 7 runs (96 to 232 atoms): 50 to 556 s each on 16 vCPUs (AMD EPYC, Intel Xeon).", "r²SCAN+rVV10 single point of a slab in our DFT code, 3 runs (232 atoms): 214 to 361 s each on 60 vCPUs (AMD EPYC, Intel Xeon).", "r²SCAN+rVV10 single point of a slab in our DFT code, 4 runs (96 to 136 atoms): 48 to 272 s each on 16 vCPUs (AMD EPYC, Intel Xeon)."]}